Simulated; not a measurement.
{"material": "P6₃/mmc Mo₂GaC(0001) on P2₁/m Bi₂In₄S₉(001)", "family": "metals on semiconductors and insulators", "design": {"substrate": "Bi2In4S9", "film": "Mo2GaC", "fit": 1}, "method": "One abrupt interface between two stoichiometric slabs in vacuum, at 0 K, with the film strained to the substrate. Indices are on the axes of each space group's standard setting. Each crystal was relaxed beforehand in r²SCAN+rVV10 in VASP. The learned potential PET-MAD ranked its faces and endings, and with D3 chose the arrangement, and but for magnetic metals and some other magnets set the film's thinning and inner displacements and each slab's far face, which DFT holds as they are. r²SCAN+rVV10 in our DFT code (PAW, 480 eV, dipole correction) relaxed up to 6 Å on each side of the interface, and the same atoms of each slab alone, for up to three pairs of endings. The values are those of the pair with the highest work of separation less the cost of its two cuts, which is the potential's less what the bare slabs gain in DFT. Band edges are those of the unstrained bulk crystals in HSE06, plus any spin–orbit shift from r²SCAN in VASP, lined up by the atoms' potentials in each slab's middle, and followed to the interface along any field there.", "check_against_measurements": {"summary": "The barriers were compared with published measurements on 249 pairs, whatever face was measured and with a pair's two barriers related by its measured gap, and were 0.45 eV off for electrons and 0.53 for holes (root mean square), with the largest misses on wide gaps. Their differences between two substrates under one metal beat predicting none, though for electrons only narrowly without the gaps of over 5 eV, but those between two metals on one substrate didn't: they were 0.44 eV off against 0.38, though 70% of those measured at 0.2 eV or more had the right sign. The works were compared with those of 62 pairs, mostly from liquid drops on ceramics or glass and then raised by 28% (the median by which the solid metals' calculated surface energies exceed their liquids' measured surface tensions), and were 0.76 J/m² too high on average, most of all on nitrides, SiC and diamond, and their differences were worse than predicting none (1.04 against 0.54 J/m²). The dipole is unchecked. Where two metals' barriers were calculated to differ by 0.65 eV or more, the measured difference was typically a third of that, so a ranking of metals is the calculation's, and may not hold in real contacts. The 25 electron barriers that were calculated at 0.6 eV or less, with 1.5 eV or more for holes, were 0.5 eV too low on average. About a fifth of the library was added after this comparison: most of its magnets, ordered alloys and semimetals, every crystal of over 24 atoms, and those with Pr, Nd or a noble gas. Eleven electron barriers with those metals, seven of them Cr's, were then 0.77 eV off, or 0.43 without Cr on BN, which was 2.2 eV too low. Three more were stopped unfinished.", "properties": {"electron barrier": {"bar": "missed, with an error in a change of substrate of 0.63 eV, against a bar of 0.40 and 1.31 for predicting no change", "least_change_taken_as_resolved": "0.65 eV"}, "hole barrier": {"bar": "missed, with an error in a change of substrate of 0.80 eV, against a bar of 0.40 and 1.71 for predicting no change", "least_change_taken_as_resolved": "0.8 eV"}}, "failed": {"a barrier's change between two metals on one substrate": "an error of 0.44 eV, against a bar of 0.40 and 0.38 for predicting no change", "work of separation": "an error in a change of 1.04 J/m², against a bar of 0.45 and 0.54 for predicting no change"}}, "warnings": ["Only those faces of Bi₂In₄S₉ that have small cells were tried, so it may have one of lower energy.", "Nothing tests how far the two crystals would react in time, or whether this interface could be grown. Other faces, endings or oxygen contents can give very different values."], "caution": "Some of these results are doubtful; see the notes after them.", "substrate": {"formula": "Bi2In4S9", "space_group": "P2_1/m", "lattice_lengths_A": [11.127, 3.925, 16.244], "face": "(001)", "cells_in_the_ending": 1, "outer_planes_before_relaxing": "Bi, S at 0.3 Å, S at 2.6 Å, InS at 3.0 Å (the cut goes through a plane of InS₂, and leaves it partly filled, with S)", "on_the_relaxed_bare_face": "each element's outermost atom lies at a depth of 0.0 Å for Bi, 0.3 Å for S and 3.3 Å for In", "hse06_gap_eV": 2.3, "r2scan_rvv10_gap_without_spin_orbit_coupling_eV": 2.06, "spin_orbit_coupling_included": true, "bare_ionisation_energy_eV": 4.73, "bare_electron_affinity_eV": 2.43}, "film": {"formula": "Mo2GaC", "space_group": "P6_3/mmc", "lattice_lengths_A": [3.046, 3.046, 13.104], "face": "(0001)", "cells_in_the_ending": 1, "outer_planes_before_relaxing": "Mo, C at 1.2 Å, Mo at 2.3 Å", "on_the_relaxed_bare_face": "each element's outermost atom lies at a depth of 0.0 Å for Mo, 1.1 Å for C and 4.4 Å for Ga", "note": "The lattice lengths are the unstrained crystal's, and the bare levels the strained film's.", "bare_work_function_eV": 4.77}, "fit": "11 cells of Mo₂GaC(0001) on 2 of Bi₂In₄S₉(001), with [5-4-10] along [010], in 87.3 Å² and 208 atoms; the film is strained by +2.7% and −3.8% in the plane and +0.9% along its normal", "values": {"electron_barrier_eV": -0.05, "hole_barrier_eV": 2.35, "work_of_separation_J_per_m2": 3.01, "shortest_distance_across_A": 2.35, "interface_dipole_eV": 2.39}, "standard_errors": {"work_of_separation_J_per_m2": 0.12, "electron_barrier_eV": 0.26, "hole_barrier_eV": 0.26, "interface_dipole_eV": 1.1, "shortest_distance_across_A": 0.03}, "definitions": {"electron_barrier_eV": "The substrate's conduction edge less the Fermi level.", "hole_barrier_eV": "The Fermi level less the substrate's valence edge.", "work_of_separation_J_per_m2": "The energy to part the interface into two relaxed slabs, with the film still strained.", "shortest_distance_across_A": "The shortest distance between an atom of the substrate and one of the film.", "interface_dipole_eV": "How far joining raises the film's levels against the substrate's, from where a common vacuum level puts them.", "standard_errors": "Rough allowances for tied endings, a field in a slab, charge in r²SCAN's bands or a semimetal's gap on the k-mesh. They aren't statistical, and leave out the method's own error."}, "search": ["the learned potential PET-MAD, with D3's dispersion, relaxed 96 placings of 6 pairs of endings, and has a work of separation of 3.48 J/m² for this one", "Bi₂In₄S₉ ends, before relaxing and in one cell of its face, in Bi, S at 0.3 Å, S at 2.6 Å, InS at 3.0 Å (the cut goes through a plane of InS₂, and leaves it partly filled, with S)", "Mo₂GaC ends, before relaxing and in one cell of its face, in Mo, C at 1.2 Å, Mo at 2.3 Å"], "other_endings": ["in the same DFT with Bi₂In₄S₉ ending in S, BiS at 0.4 Å, In at 0.8 Å, S at 1.8 Å, which ranks 0.06 J/m² behind: electron barrier 0.43 eV, hole barrier 1.87 eV, dipole +0.19 eV and work of separation 2.87 J/m², with a bare ionisation energy of 6.45 eV for Bi₂In₄S₉ and Mo–S nearest across (its joined cell's furthest atom, of In, moved 1.35 Å; less sure, for a field in a slab, a rearranged joined cell and the start of a reaction or of mixing)", "in the same DFT with Bi₂In₄S₉ ending in Bi, InS₂ at 0.3 Å, S at 0.7 Å, S at 2.6 Å, which ranks 0.18 J/m² behind: electron barrier 0.29 eV, hole barrier 2.01 eV, dipole +0.49 eV and work of separation 2.78 J/m², with a bare ionisation energy of 6.29 eV for Bi₂In₄S₉ and Mo–S nearest across (its joined cell's furthest atom, of S, moved 2.52 Å; less sure, for a rearranged joined cell)", "another pair of endings ties with the first, in this ranking or in the potential's alone, so its values could have come first"], "bonding": "shortest distance across 2.35 Å (Mo–S, the film's atom first); contacts within 1.17 times their covalent radii and 0.7 Å of both atoms' shortest: Mo–S 13.7 per nm² at 2.35–2.52 Å, Mo–Bi 6.9 per nm² at 2.77–3.01 Å", "structure": {"cell_A": [[7.85, 0.0, 0.0], [0.0, 11.127, 0.0], [0.0, 0.0, 61.44]], "symbols": "Bi S S In S In S S S In S In Bi S S S S Bi In S In S S S In Bi S S In S S In S S Bi In S S S In S In Bi S S S S Bi In S In S S S In S In S S Bi Bi S S In S In S S S In S In Bi S S S S Bi In S In S S S In Bi S S In S S In S S Bi In S S S In S In Bi S S S S Bi In S In S S S In S In S S Bi Ga Mo C Mo Ga Mo C Mo Ga Mo C Mo Ga Mo C Mo Ga Mo C Mo Ga Mo C Mo Ga Mo C Mo Ga Mo C Mo Ga Mo C Mo Ga Mo C Mo Ga Mo C Mo Ga Mo C Mo Ga Mo C Mo Ga Mo C Mo Ga Mo C Mo Ga Mo C Mo Ga Mo C Mo Ga Mo C Mo Ga Mo C Mo Ga Mo C Mo Ga Mo C Mo Ga Mo C Mo", "substrate_atoms": 120, "positions_from_the_learned_potential_A": [[0.97, 10.99, 6.72], [2.93, 1.51, 7.08], [0.97, 10.22, 9.08], [2.94, 0.74, 9.98], [0.97, 2.45, 10.01], [0.98, 3.54, 12.18], [2.94, 10.64, 12.14], [2.94, 4.88, 12.84], [0.98, 8.02, 13.76], [0.98, 10.61, 13.77], [0.98, 2.07, 14.2], [2.94, 3.54, 15.23], [2.94, 7.7, 15.53], [2.94, 10.34, 15.71], [0.98, 5.11, 16.05], [2.94, 2.37, 17.51], [0.98, 8.26, 17.85], [0.98, 10.91, 18.03], [0.98, 3.94, 18.33], [2.94, 5.41, 19.36], [2.94, 7.96, 19.74], [2.94, 10.6, 19.83], [0.98, 2.64, 20.68], [0.98, 7.98, 21.35], [2.94, 3.93, 21.47], [0.98, 10.96, 23.22], [2.94, 5.21, 23.55], [2.94, 1.67, 23.57], [0.98, 6.85, 23.6], [2.94, 8.85, 23.95], [0.98, 10.97, 25.81], [2.94, 1.84, 26.16], [0.98, 7.02, 26.19], [0.98, 3.49, 26.2], [2.94, 8.86, 26.54], [0.98, 4.77, 28.29], [2.94, 0.72, 28.41], [2.94, 6.06, 29.08], [0.98, 9.23, 29.93], [0.98, 0.73, 30.01], [0.98, 3.29, 30.4], [2.94, 4.76, 31.43], [2.94, 8.91, 31.73], [2.94, 0.43, 31.91], [0.98, 6.32, 32.25], [2.94, 3.59, 33.71], [0.98, 9.48, 34.05], [0.98, 1.0, 34.23], [0.98, 5.15, 34.53], [2.94, 6.68, 35.55], [2.95, 9.27, 35.95], [2.95, 0.71, 36.02], [0.97, 3.7, 36.88], [0.98, 9.48, 37.71], [2.93, 5.05, 37.45], [2.87, 6.21, 39.58], [0.98, 7.82, 39.43], [1.28, 8.42, 41.89], [1.11, 3.79, 41.89], [2.22, 0.57, 41.39], [4.9, 10.99, 6.72], [6.86, 1.51, 7.08], [4.9, 10.22, 9.08], [6.86, 0.74, 9.98], [4.9, 2.45, 10.01], [4.9, 3.54, 12.18], [6.87, 10.64, 12.14], [6.87, 4.88, 12.84], [4.9, 8.02, 13.76], [4.9, 10.61, 13.77], [4.91, 2.07, 14.2], [6.87, 3.54, 15.23], [6.87, 7.7, 15.53], [6.87, 10.34, 15.71], [4.91, 5.11, 16.05], [6.87, 2.37, 17.51], [4.91, 8.26, 17.85], [4.91, 10.91, 18.03], [4.91, 3.94, 18.33], [6.87, 5.41, 19.36], [6.87, 7.96, 19.74], [6.87, 10.6, 19.83], [4.91, 2.64, 20.68], [4.91, 7.98, 21.35], [6.87, 3.93, 21.47], [4.91, 10.96, 23.22], [6.87, 5.21, 23.55], [6.87, 1.67, 23.57], [4.91, 6.85, 23.6], [6.87, 8.85, 23.95], [4.91, 10.97, 25.81], [6.87, 1.84, 26.16], [4.91, 7.02, 26.19], [4.91, 3.49, 26.2], [6.87, 8.86, 26.54], [4.91, 4.77, 28.29], [6.87, 0.72, 28.41], [6.87, 6.06, 29.08], [4.91, 9.23, 29.93], [4.91, 0.73, 30.01], [4.91, 3.29, 30.4], [6.87, 4.76, 31.43], [6.87, 8.91, 31.73], [6.87, 0.43, 31.91], [4.91, 6.32, 32.25], [6.87, 3.59, 33.71], [4.91, 9.48, 34.05], [4.91, 1.0, 34.23], [4.91, 5.15, 34.53], [6.87, 6.67, 35.58], [6.87, 9.27, 35.94], [6.86, 0.71, 36.02], [4.91, 3.74, 36.91], [4.91, 9.36, 37.74], [6.89, 5.07, 37.5], [6.93, 6.18, 39.68], [4.91, 7.67, 39.44], [4.89, 7.88, 41.97], [4.28, 4.64, 41.93], [5.7, 0.03, 41.39], [7.17, 10.52, 54.72], [5.97, 9.18, 52.62], [5.52, 10.88, 51.45], [7.21, 10.55, 50.25], [6.05, 9.2, 48.14], [7.26, 10.57, 46.03], [5.55, 10.9, 44.88], [5.91, 9.19, 43.68], [1.46, 8.5, 54.72], [0.26, 7.16, 52.62], [7.66, 8.85, 51.45], [1.5, 8.53, 50.25], [0.34, 7.18, 48.14], [1.5, 8.52, 46.03], [7.63, 8.86, 44.82], [0.32, 7.22, 43.7], [4.31, 9.51, 54.72], [3.12, 8.17, 52.62], [2.66, 9.86, 51.45], [4.36, 9.54, 50.25], [3.2, 8.19, 48.14], [4.34, 9.55, 46.01], [2.64, 9.85, 44.76], [3.1, 8.15, 43.57], [0.75, 5.46, 54.72], [7.4, 4.12, 52.62], [6.94, 5.82, 51.45], [0.79, 5.49, 50.25], [7.48, 4.15, 48.14], [0.76, 5.53, 46.04], [6.92, 5.83, 44.75], [7.47, 4.12, 43.7], [3.6, 6.47, 54.72], [2.4, 5.13, 52.62], [1.95, 6.83, 51.45], [3.64, 6.51, 50.25], [2.48, 5.16, 48.14], [3.65, 6.53, 46.0], [1.97, 6.79, 44.77], [2.43, 5.03, 43.55], [6.46, 7.48, 54.72], [5.26, 6.14, 52.62], [4.8, 7.84, 51.45], [6.5, 7.52, 50.25], [5.34, 6.17, 48.14], [6.5, 7.5, 46.03], [4.8, 7.85, 44.87], [5.19, 6.12, 43.63], [0.03, 2.43, 54.72], [6.68, 1.09, 52.62], [6.23, 2.78, 51.45], [0.07, 2.46, 50.25], [6.77, 1.11, 48.14], [0.09, 2.46, 46.04], [6.24, 2.81, 44.85], [6.66, 1.1, 43.73], [2.89, 3.44, 54.72], [1.69, 2.1, 52.62], [1.24, 3.79, 51.45], [2.93, 3.47, 50.25], [1.77, 2.12, 48.14], [2.93, 3.45, 46.03], [1.24, 3.85, 44.87], [1.69, 2.16, 43.65], [5.74, 4.45, 54.72], [4.54, 3.11, 52.62], [4.09, 4.81, 51.45], [5.78, 4.48, 50.25], [4.62, 3.13, 48.14], [5.78, 4.5, 46.05], [4.08, 4.8, 44.86], [4.56, 3.15, 43.71], [2.17, 0.4, 54.72], [0.98, 10.19, 52.62], [0.52, 0.76, 51.45], [2.22, 0.44, 50.25], [1.06, 10.21, 48.14], [2.21, 0.42, 46.03], [0.55, 0.78, 44.78], [1.0, 10.15, 43.6], [5.03, 1.41, 54.72], [3.83, 0.07, 52.62], [3.38, 1.77, 51.45], [5.07, 1.45, 50.25], [3.91, 0.1, 48.14], [5.06, 1.44, 46.07], [3.37, 1.76, 44.81], [3.85, 0.09, 43.69]], "relaxed_positions_A": [[0.97, 10.99, 6.72], [2.93, 1.51, 7.08], [0.97, 10.22, 9.08], [2.94, 0.74, 9.98], [0.97, 2.45, 10.01], [0.98, 3.54, 12.18], [2.94, 10.64, 12.14], [2.94, 4.88, 12.84], [0.98, 8.02, 13.76], [0.98, 10.61, 13.77], [0.98, 2.07, 14.2], [2.94, 3.54, 15.23], [2.94, 7.7, 15.53], [2.94, 10.34, 15.71], [0.98, 5.11, 16.05], [2.94, 2.37, 17.51], [0.98, 8.26, 17.85], [0.98, 10.91, 18.03], [0.98, 3.94, 18.33], [2.94, 5.41, 19.36], [2.94, 7.96, 19.74], [2.94, 10.6, 19.83], [0.98, 2.64, 20.68], [0.98, 7.98, 21.35], [2.94, 3.93, 21.47], [0.98, 10.96, 23.22], [2.94, 5.21, 23.55], [2.94, 1.67, 23.57], [0.98, 6.85, 23.6], [2.94, 8.85, 23.95], [0.98, 10.97, 25.81], [2.94, 1.84, 26.16], [0.98, 7.02, 26.19], [0.98, 3.49, 26.2], [2.94, 8.86, 26.54], [0.98, 4.77, 28.29], [2.94, 0.72, 28.41], [2.94, 6.06, 29.08], [0.98, 9.23, 29.93], [0.98, 0.73, 30.01], [0.98, 3.29, 30.4], [2.94, 4.76, 31.43], [2.94, 8.91, 31.73], [2.94, 0.43, 31.91], [0.98, 6.32, 32.25], [2.94, 3.59, 33.71], [0.98, 9.48, 34.05], [0.98, 1.0, 34.23], [0.98, 5.15, 34.53], [2.94, 6.68, 35.53], [2.92, 9.25, 35.99], [2.94, 0.71, 36.01], [0.96, 3.75, 36.85], [0.94, 9.38, 37.68], [2.93, 5.08, 37.47], [2.86, 6.2, 39.61], [0.94, 7.8, 39.52], [1.28, 8.44, 41.92], [1.11, 3.83, 41.94], [2.31, 0.6, 41.39], [4.9, 10.99, 6.72], [6.86, 1.51, 7.08], [4.9, 10.22, 9.08], [6.86, 0.74, 9.98], [4.9, 2.45, 10.01], [4.9, 3.54, 12.18], [6.87, 10.64, 12.14], [6.87, 4.88, 12.84], [4.9, 8.02, 13.76], [4.9, 10.61, 13.77], [4.91, 2.07, 14.2], [6.87, 3.54, 15.23], [6.87, 7.7, 15.53], [6.87, 10.34, 15.71], [4.91, 5.11, 16.05], [6.87, 2.37, 17.51], [4.91, 8.26, 17.85], [4.91, 10.91, 18.03], [4.91, 3.94, 18.33], [6.87, 5.41, 19.36], [6.87, 7.96, 19.74], [6.87, 10.6, 19.83], [4.91, 2.64, 20.68], [4.91, 7.98, 21.35], [6.87, 3.93, 21.47], [4.91, 10.96, 23.22], [6.87, 5.21, 23.55], [6.87, 1.67, 23.57], [4.91, 6.85, 23.6], [6.87, 8.85, 23.95], [4.91, 10.97, 25.81], [6.87, 1.84, 26.16], [4.91, 7.02, 26.19], [4.91, 3.49, 26.2], [6.87, 8.86, 26.54], [4.91, 4.77, 28.29], [6.87, 0.72, 28.41], [6.87, 6.06, 29.08], [4.91, 9.23, 29.93], [4.91, 0.73, 30.01], [4.91, 3.29, 30.4], [6.87, 4.76, 31.43], [6.87, 8.91, 31.73], [6.87, 0.43, 31.91], [4.91, 6.32, 32.25], [6.87, 3.59, 33.71], [4.91, 9.48, 34.05], [4.91, 1.0, 34.23], [4.91, 5.15, 34.53], [6.87, 6.68, 35.55], [6.84, 9.26, 35.98], [6.86, 0.71, 36.01], [4.91, 3.77, 36.87], [4.88, 9.31, 37.71], [6.87, 5.11, 37.51], [6.87, 6.16, 39.71], [4.88, 7.72, 39.54], [4.91, 7.89, 42.03], [4.28, 4.65, 41.98], [5.73, 0.05, 41.42], [7.2, 10.55, 54.75], [6.01, 9.21, 52.66], [5.55, 10.9, 51.48], [7.25, 10.58, 50.28], [6.09, 9.23, 48.18], [7.29, 10.59, 46.06], [5.59, 10.92, 44.92], [5.98, 9.24, 43.72], [1.49, 8.52, 54.75], [0.3, 7.18, 52.66], [7.69, 8.88, 51.48], [1.54, 8.56, 50.28], [0.38, 7.21, 48.18], [1.54, 8.55, 46.09], [7.68, 8.9, 44.88], [0.35, 7.24, 43.78], [4.35, 9.53, 54.75], [3.15, 8.19, 52.66], [2.7, 9.89, 51.48], [4.39, 9.57, 50.28], [3.23, 8.22, 48.18], [4.35, 9.56, 46.03], [2.69, 9.88, 44.81], [3.07, 8.16, 43.61], [0.78, 5.49, 54.75], [7.43, 4.15, 52.66], [6.98, 5.85, 51.48], [0.82, 5.52, 50.28], [7.51, 4.17, 48.18], [0.79, 5.56, 46.07], [6.97, 5.86, 44.84], [7.5, 4.17, 43.78], [3.64, 6.5, 54.75], [2.44, 5.16, 52.66], [1.98, 6.86, 51.48], [3.68, 6.53, 50.28], [2.52, 5.18, 48.18], [3.7, 6.55, 46.06], [2.03, 6.82, 44.84], [2.43, 5.04, 43.63], [6.49, 7.51, 54.75], [5.29, 6.17, 52.66], [4.84, 7.87, 51.48], [6.53, 7.54, 50.28], [5.37, 6.2, 48.18], [6.51, 7.54, 46.07], [4.82, 7.85, 44.86], [5.27, 6.1, 43.64], [0.07, 2.45, 54.75], [6.72, 1.11, 52.66], [6.27, 2.81, 51.48], [0.11, 2.49, 50.28], [6.8, 1.14, 48.18], [0.11, 2.46, 46.1], [6.3, 2.85, 44.94], [6.7, 1.14, 43.78], [2.92, 3.47, 54.75], [1.72, 2.12, 52.66], [1.27, 3.82, 51.48], [2.96, 3.5, 50.28], [1.81, 2.15, 48.18], [2.95, 3.47, 46.07], [1.27, 3.83, 44.94], [1.73, 2.14, 43.7], [5.78, 4.48, 54.75], [4.58, 3.14, 52.66], [4.13, 4.83, 51.48], [5.82, 4.51, 50.28], [4.66, 3.16, 48.18], [5.81, 4.52, 46.13], [4.13, 4.84, 44.93], [4.64, 3.2, 43.79], [2.21, 0.43, 54.75], [1.01, 10.22, 52.66], [0.56, 0.79, 51.48], [2.25, 0.46, 50.28], [1.09, 10.24, 48.18], [2.23, 0.41, 46.07], [0.56, 0.8, 44.83], [1.07, 10.18, 43.61], [5.06, 1.44, 54.75], [3.86, 0.1, 52.66], [3.41, 1.8, 51.48], [5.1, 1.48, 50.28], [3.95, 0.13, 48.18], [5.09, 1.46, 46.11], [3.41, 1.81, 44.88], [3.88, 0.17, 43.75]], "largest_force_eV_per_A": 0.057}, "notes_on_the_results": {"known_limit": "Against measurements of liquid metals on crystals with a gap, this method's works of separation did worse than predicting no change. They are those of ideal, clean faces, and can be many times the measured ones, above all on diamond, SiC and nitrides. Bi₂In₄S₉'s gap here, which adds spin–orbit shifts from r²SCAN in VASP to HSE06's edges at a set of k-points, is probably wider than HSE06's own. ", "warnings": ["The slab of Bi₂In₄S₉ carries a field, by which its levels are put 0.73 eV lower at the interface than in its middle. The values are less sure for that.", "Alone, the slab of Bi₂In₄S₉ has states deep in its gap, as a face that isn't fully reconstructed does. Its bare levels, the dipole and the work may therefore be far from a real surface's, and so may the line-up where the crystals hardly bond.", "A negative barrier's size isn't reliable, since the edges were corrected after the charge had settled, and the k-mesh misses the band's extremum. It means that there is little or no barrier, and that the other is about the gap.", "The joined cell has rearranged, moving an atom of S in Bi₂In₄S₉ by 4.4 Å, and another search could end elsewhere.", "The crystals have begun to react or mix, and the values include that. These atoms have lost at least half of their shortest bonds to their own crystal, and are bonded to the other: 3 S of Bi₂In₄S₉ (from Bi to Mo), 2 Bi of Bi₂In₄S₉ (from S to Mo) and 1 S of Bi₂In₄S₉ (from In to Mo).", "Alone, the slab of Bi₂In₄S₉ has rearranged, moving an atom of Bi by 1.3 Å. Its bare levels are that slab's, and the work is measured against it."]}, "run_times": ["structure search with the learned potential PET-MAD and D3 (208 atoms): 546 s on 16 vCPUs (Intel Xeon).", "r²SCAN+rVV10 potentials and edges of a bulk crystal in our DFT code (30 atoms): 28 s on 16 vCPUs (AMD EPYC).", "HSE06 band edges of a bulk crystal in our DFT code (30 atoms): 12 s on 60 vCPUs (AMD EPYC).", "r²SCAN+rVV10 relaxation of a slab in our DFT code, 7 runs (88 to 208 atoms): 40 to 1,137 s each on 16 vCPUs (AMD EPYC).", "r²SCAN+rVV10 single point of a slab in our DFT code, 3 runs (208 atoms): 272 to 378 s each on 60 vCPUs (AMD EPYC, Intel Xeon).", "r²SCAN+rVV10 single point of a slab in our DFT code, 4 runs (88 to 120 atoms): 37 to 305 s each on 16 vCPUs (AMD EPYC, Intel Xeon)."]}